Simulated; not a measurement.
{"property": "local vibrational modes of a defect", "host": "zinc-blende ZnTe", "formula": "ZnTe", "defect": "P on a site of Te paired with a vacancy of Te", "symbol": "P_Te–v_Te", "charge": "+1", "space_group_of_the_host": "F-43m", "series": ["Local modes of P on a site of Te paired with another defect, in zinc-blende ZnTe", "Local modes of P_Te–v_Te in zinc-blende ZnTe, by charge", "Local modes of P_Te–v_Te(+1) across hosts"], "method": "Every value is calculated by DFT, and not measured, in the plane-wave PAW program VASP 6.6.1, and is in the meta-GGA r²SCAN unless it's under another method's name. The cell has 64 sites, on the lattice of r²SCAN in our DFT code, with a shifted 2×2×2 k-mesh, a cutoff of 500 eV and the PAW files P_GW, Te_GW and Zn_GW. Its charge has a uniform background, and its forces no correction for that. Each run began with a rough one in PBEsol, from neutral atoms, whose mismatch in charge can set off a BRMIX warning there. The form and spin that it starts from were the lowest at this charge in HSE06, in a search of many sites, shapes and spins in our DFT code, on an earlier build, in which this charge is stable for some Fermi levels. That leaves out states whose carrier spreads into the host's bands. Such a search misses a lower form in about 4% of cases. r²SCAN relaxed that start, and moved the light atom (P#1) by ±0.02 Å along three axes. The other force constants began as the perfect supercell's in r²SCAN, with guessed springs for new bonds. Those that a local mode needs were then calculated, by further moves along it, until at least 95% of it lay along calculated moves. That analysis is by our own code. To compare methods, r²SCAN, the screened hybrid HSE06 and the GGAs PBEsol and RPBE were each set to relax the defect in a cell of 64 sites with one k-point, and to move it there along the highest of those modes, up to three (only the highest of a degenerate set), allowing for a small change in their shape. All keep that one lattice. Each method's own would change its values. There is no dispersion term, spin–orbit coupling, temperature or zero-point expansion of the lattice.", "lab_check": "For modes of heavier atoms, r²SCAN passed a check against 45 measured lines in semiconductors, with none in an oxide. It found no mode for one. Its harmonic values of the rest were 2.0% off on average and 9% at worst, and its changes between defects in one host were 8% off, with the right sign in 269 of the 270 that were over 3%. HSE06 was about 2% off, and PBEsol and RPBE 3 to 4% too low. Over both H and heavier atoms, 45 isotope shifts were 4.6% off. Most of the measured lines were read in abstracts, reviews and tables, and no mode in a gap of the host's bands was among them.", "known_error": "No larger cell was tried in this host. In silicon, a cell of this size with this k-mesh mostly gave wavenumbers up to 3% lower than one of 216 sites, and another structure for H beside Pt or Ag. Harder PAW files at 950 eV changed 115 defects' modes by 0.5% on average and 7% at most. Moving every atom changed three defects' by at most 0.2%. A mode near a band's edge can count as local in one cell and not in another, and one can be missed if it's weakly localised, above all in a gap, or if it lies mostly on a displaced neighbour. Under 1,000 cm⁻¹ HSE06's values, which come from its forces, are now and then rough. ", "definitions": "A local mode here lies outside the perfect crystal's phonon bands (over 1% above their top, or in a gap and 2.5% clear of them), and has at least 30% of its kinetic energy on the light atoms and their neighbours. The defect's other atoms may have modes of their own, which are given apart, and only where they were calculated and lie over 2% above the bands. The point group is that of the atoms within about 3 Å of the defect, to 0.05 Å. Modes that it makes degenerate are given as one, at their mean, since the cell's shape and its k-points can split them, and can lower the point group too. Wavenumbers are harmonic unless they're called anharmonic, and are for each element's commonest isotope. Whether a mode shows in infrared absorption or Raman scattering isn't calculated. A light atom's force constants and own wavenumbers are with every other atom held, along its three principal axes, and aren't lines of a spectrum. Its quartiles are those of the wavenumbers among which its kinetic energy along that axis is shared once all atoms move. Inside the host's bands these are rough, since they rest mostly on the perfect crystal's force constants, and are no sharp lines. A small v is a vacancy.", "structure_in_r²SCAN": {"shape": "One P lies on a 4-fold site of Te, with 4 Zn at 2.27 to 2.34 Å. A 4-fold site of Te is empty, 4.39 Å from the P.", "point_group": "Cs", "atoms_Å": {"P#1": "0.000 0.000 0.000", "Zn#2": "-1.075 1.077 1.685", "Zn#3": "-1.376 -1.351 -1.295", "Zn#4": "1.350 1.375 -1.297", "Zn#5": "1.339 -1.337 1.373", "Zn#6": "-4.983 1.199 -1.869", "Zn#7": "-1.199 4.983 -1.869"}, "largest_force_left_eV/Å": 0.006}, "electrons_in_r²SCAN": {"net_spin_μB": 0, "least_gap_within_one_spin_at_the_k_point_eV": 2.32, "energies_of_other_net_spins_above_it_unrelaxed_with_64_sites_and_one_k_point_eV": {"2 μB": 2.27}}, "top_of_the_host's_phonon_bands_in_r²SCAN": "204 cm⁻¹, from the force constants of a perfect cell of 216 sites. Those lack the long-range field of the longest longitudinal optical waves, which may lie higher, or in a gap. Without that field a gap among the optical bands can also close, and a mode in it then isn't listed.", "local_modes": [{"r²SCAN_wavenumber_cm⁻¹": 378, "degeneracy": 1, "lies": "86% above the host's phonon bands", "motion": "It mainly stretches Zn#2–P#1.", "shares_of_its_kinetic_energy": {"P#1": 0.79, "Zn#2": 0.16, "Zn#4": 0.02, "Zn#3": 0.02}, "moves_for_a_longest_of_1": {"P#1": "0.25 -0.25 -0.94", "Zn#2": "-0.14 0.14 0.24", "Zn#3": "0.06 0.07 0.07", "Zn#4": "-0.07 -0.06 0.07", "Zn#5": "0.03 -0.03 0.05"}, "changes_of_bonds_with_those_moves": {"P#1–Zn#2": 1.24, "P#1–Zn#3": -0.63, "P#1–Zn#4": -0.64, "P#1–Zn#5": 0.32}, "direction_of_P#1's_move": "21° from a ⟨100⟩ direction", "by_method_with_64_sites_and_one_k_point_cm⁻¹": {"r²SCAN": 380, "HSE06": 382, "PBEsol": 370, "RPBE": 378}, "methods'_range_as_%_of_their_mean": 3.3}, {"r²SCAN_wavenumber_cm⁻¹": 351, "degeneracy": 1, "lies": "73% above the host's phonon bands", "shares_of_its_kinetic_energy": {"P#1": 0.81, "Zn#3": 0.09, "Zn#4": 0.09}, "moves_for_a_longest_of_1": {"P#1": "0.70 0.71 0.00", "Zn#3": "-0.14 -0.14 -0.12", "Zn#4": "-0.14 -0.15 0.12"}, "changes_of_bonds_with_those_moves": {"P#1–Zn#3": 1.07, "P#1–Zn#4": -1.07}, "direction_of_P#1's_move": "0° from a ⟨110⟩ direction", "by_method_with_64_sites_and_one_k_point_cm⁻¹": {"r²SCAN": 353, "HSE06": 356, "PBEsol": 344, "RPBE": 355}, "methods'_range_as_%_of_their_mean": 3.3}, {"r²SCAN_wavenumber_cm⁻¹": 317, "degeneracy": 1, "lies": "56% above the host's phonon bands", "motion": "It mainly stretches Zn#5–P#1.", "shares_of_its_kinetic_energy": {"P#1": 0.76, "Zn#5": 0.17, "Zn#2": 0.05}, "moves_for_a_longest_of_1": {"P#1": "-0.66 0.65 -0.39", "Zn#2": "0.09 -0.10 -0.12", "Zn#3": "0.06 0.04 0.05", "Zn#4": "-0.04 -0.06 0.05", "Zn#5": "0.19 -0.19 0.18"}, "changes_of_bonds_with_those_moves": {"P#1–Zn#2": -0.51, "P#1–Zn#3": -0.31, "P#1–Zn#4": -0.3, "P#1–Zn#5": 1.3}, "direction_of_P#1's_move": "13° from a ⟨111⟩ direction", "by_method_with_64_sites_and_one_k_point_cm⁻¹": {"r²SCAN": 317, "HSE06": 320, "PBEsol": 309, "RPBE": 316}, "methods'_range_as_%_of_their_mean": 3.4}, {"r²SCAN_wavenumber_cm⁻¹": 218, "degeneracy": 1, "lies": "7% above the host's phonon bands", "motion": "It's mostly a motion of other atoms, with under a tenth of its kinetic energy on P#1.", "shares_of_its_kinetic_energy": {"Zn#4": 0.2, "Zn#3": 0.2, "Zn#2": 0.2, "Zn#5": 0.14, "Zn#7": 0.02}, "moves_for_a_longest_of_1": {"P#1": "-0.16 0.17 0.21", "Zn#2": "-0.41 0.43 0.79", "Zn#3": "-0.56 -0.63 -0.52", "Zn#4": "0.63 0.57 -0.53", "Zn#5": "0.50 -0.52 0.42", "Zn#6": "-0.19 0.23 -0.06", "Zn#7": "-0.24 0.20 -0.06"}, "changes_of_bonds_with_those_moves": {"P#1–Zn#2": 0.67, "P#1–Zn#3": 1.11, "P#1–Zn#4": 1.11, "P#1–Zn#5": 0.9}}], "light_atoms_in_r²SCAN": [{"atom": "P#1", "neighbours_Å": {"Zn#2": 2.271, "Zn#3": 2.323, "Zn#4": 2.323, "Zn#5": 2.338}, "principal_axes": [{"axis": "-0.22 0.21 0.95", "force_constant_eV/Å²": 13.2, "own_wavenumber_cm⁻¹": 341, "quartiles_cm⁻¹": [380, 380, 380]}, {"axis": "0.70 0.71 0.00", "force_constant_eV/Å²": 11.6, "own_wavenumber_cm⁻¹": 319, "quartiles_cm⁻¹": [350, 350, 350]}, {"axis": "0.68 -0.67 0.30", "force_constant_eV/Å²": 8.98, "own_wavenumber_cm⁻¹": 281, "quartiles_cm⁻¹": [320, 320, 320]}]}], "bonds_by_method_with_64_sites_and_one_k_point_Å": {"mean from P#1 to Zn#2, Zn#3, Zn#4 and Zn#5": {"r²SCAN": 2.313, "HSE06": 2.319, "PBEsol": 2.317, "RPBE": 2.317}}, "host_crystal": {"primitive_cell_Å": ["3.0570 -3.0570 0.0000", "-3.0570 0.0000 -3.0570", "3.0570 3.0570 0.0000"], "supercell_matrices": {"64 sites": [[-2, -4, -2], [-2, 0, 2], [-2, 0, -2]]}}, "run_times": ["r²SCAN relaxation, force constants and local modes, in VASP, in the small cell, on a 2×2×2 k-mesh (63 atoms): 6,792 s on 32 vCPUs (AMD EPYC).", "r²SCAN relaxation and displacements, in VASP, in the small cell (63 atoms): 1,217 s on 16 vCPUs (AMD EPYC).", "HSE06 relaxation and displacements, in VASP, in the small cell (63 atoms): 2,649 s on 32 vCPUs (AMD EPYC).", "PBEsol relaxation and displacements, in VASP, in the small cell (63 atoms): 622 s on 16 vCPUs (AMD EPYC).", "RPBE relaxation and displacements, in VASP, in the small cell (63 atoms): 833 s on 16 vCPUs (Intel Xeon).", "r²SCAN single point at another spin, in VASP, in the small cell (63 atoms): 191 s on 32 vCPUs (AMD EPYC)."]}